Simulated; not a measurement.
{"formula": "Fr3Ca2H7", "space_group": "I4/mmm", "property": "Bader charges", "method": {"name": "r²SCAN, with Bader's analysis of the density", "program": "our DFT code", "known_error": "In our tests on over 100 crystals, our DFT code's and VASP's mean charges of an element differed by 0.01 e in the median, and by about 0.3 e at most, in perchlorates, where our DFT code's match a calculation with all the electrons."}, "notes": ["A Bader charge is not an oxidation state: in a salt it's usually smaller, and in an alloy it also counts how the atoms share the space.", "Our own script averages the atoms' charges, and gives any maximum of the density on a bond between two like atoms of a non-metal or metalloid to those atoms.", "The values leave out spin–orbit coupling.", "The remaining notes are on the crystal's structure and ground state.", "Nearly all the compounds of Fr from which the hull is built are copies of like elements' compounds, so a missing competing phase is likelier than usual.", "The gap in r²SCAN is typically 20 to 30% too narrow, by our tests."], "values": {"mean_charges_e": {"Fr": 0.76, "Ca": 1.51, "H": -0.76}, "mean_basin_volumes_Å3": {"Fr": 43.0, "Ca": 14.7, "H": 15.9}}, "structure": {"cell": {"a": 4.635, "c": 25.141}, "sites": [["Fr", "2a", 0, 0, 0], ["Fr", "4e", 0, 0, 0.1867], ["Ca", "4e", 0, 0, 0.4073], ["H", "2b", 0, 0, 0.5], ["H", "4e", 0, 0, 0.3165], ["H", "8g", 0, 0.5, 0.0936]], "relaxed_in": "r²SCAN", "starting_structure": "a guess, made by putting other elements into another crystal's structure, with its cell estimated from like compounds, by learned potentials and a fit to DFT's volumes"}, "ground_state": {"method": "r²SCAN", "program": "our DFT code", "energy_above_hull_meV_per_atom": 5, "magnetic_order": "none"}, "run_times": {"this_property": ["Our DFT code, r²SCAN single point with Bader charges (12 atoms, 128 k-points): 7 s on 4 vCPUs (AMD EPYC)."]}}